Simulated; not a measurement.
{"formula": "CaY2Se4", "space_group": "Pnma", "property": "orbital make-up of the electronic states", "method": {"name": "r²SCAN+rVV10, with Löwdin's projections of the states", "program": "our DFT code", "known_error": "In our tests on 61 crystals, our DFT code and VASP agreed within 0.05 eV on a centre and 1 point on a share nine times in ten, but another choice of orbitals often changes a share by 10 to 60% of itself, and typically moves a centre by 0.1 eV, or by 0.3 for an early metal's d and 0.7 for a metal's p."}, "notes": ["Our DFT code projects the states on free atoms' orbitals, made orthogonal by Löwdin's method, and our own script averages over energy, so counts and shares are approximate.", "A shell's centre is the mean energy of the middle 80% of its filled states, over all its element's atoms, and its marks are the means around their 10% and 90% points. Its count includes its share of the bonds, so a formally empty shell has one too.", "Energies are from the valence-band top, and states are counted down to −17 eV. A shell may have gaps between its marks, so its centre is a mean and needn't be a level. Weight in a distant band can pull a mark far out, and the centre too.", "The shares of the highest filled and the lowest empty state are means over any states that are degenerate with them. Those within 0.3 eV can differ, since a flatter band nearby can outweigh that state.", "The rest of the states lies in shells that aren't named, such as most elements' outer s, or in no orbital, as between the atoms. Most metals' empty p shells aren't projected on, so their neighbours' counts and shares take in part of that weight.", "The empty d shell of Ca is projected on for the shares, and not for the counts.", "The d shells of Ca and Y are wide enough to take in part of the neighbours' states, so their weight in the filled states can be too high.", "These states are calculated without spin–orbit coupling, which would split Se 4p.", "The remaining notes are on the crystal's structure and ground state.", "The gap in r²SCAN+rVV10 is typically 20 to 30% too narrow, by our tests."], "caution": "The crystal's structure or ground state is in some doubt; see the notes after the results.", "values": {"filled_shells": {"Y 4d": {"electrons_per_atom": 1.8, "centre_eV": null, "lower_mark_eV": null, "upper_mark_eV": -1.2}, "Se 4p": {"electrons_per_atom": 4.9, "centre_eV": -2.03, "lower_mark_eV": -3.4, "upper_mark_eV": -0.8}}, "shares_within_0.3_eV_of_the_valence_band_top_percent": {"Se 4p": 92, "Y 4d": 4, "Ca 3d": 2, "the rest": 2}, "shares_within_0.3_eV_of_the_conduction_band_bottom_percent": {"Y 4d": 65, "Ca 3d": 23, "Se 4p": 6, "the rest": 6}, "shares_of_the_highest_filled_state_percent": {"Se 4p": 95, "Ca 3d": 2, "Y 4d": 1, "the rest": 2}, "shares_of_the_lowest_empty_state_percent": {"Y 4d": 64, "Ca 3d": 25, "Se 4p": 4, "the rest": 6}}, "structure": {"cell": {"a": 13.46, "b": 4.038, "c": 13.689}, "sites": [["Ca", "4c", 0.13, 0.25, 0.0837], ["Y", "4c", 0.3525, 0.25, 0.2993], ["Y", "4c", 0.3924, 0.25, 0.9187], ["Se", "4c", 0.029, 0.25, 0.8844], ["Se", "4c", 0.2436, 0.25, 0.4779], ["Se", "4c", 0.2844, 0.25, 0.7374], ["Se", "4c", 0.4652, 0.25, 0.1195]], "relaxed_in": "r²SCAN+rVV10", "starting_structure": "a guess, made by putting other elements into another crystal's structure, and relaxing or resizing it with learned potentials"}, "ground_state": {"method": "r²SCAN+rVV10", "program": "our DFT code", "energy_above_hull_meV_per_atom": 0, "magnetic_order": "none"}, "notes_on_the_results": {"notes": ["Part of Y 4d lies far down, among the s bands, which pull its lower mark down to −11.0 eV, and can pull its centre too, which comes out at −3.11 eV, so neither is given as a value.", "The remaining notes are on the crystal's structure and ground state.", "Only estimates put some other structures of this formula higher, so one may still be lower. They rest partly on stored DFT results in our DFT code's r²SCAN, shifted by a fit to the scale of our DFT code's r²SCAN+rVV10, and partly on a structure that a learned potential relaxed, and DFT didn't."]}, "run_times": {"this_property": ["Our DFT code, r²SCAN+rVV10 single point with density of states, 2 runs (28 atoms, 54 k-points, 280-point k-mesh for the density of states): 2.3 to 3.8 min each on 16 vCPUs (Intel Xeon).", "Of these, the runs added for the analysis of the shells (methods run: r²SCAN+rVV10) used 60 vCPU-minutes.", "Of these, the runs added for the analysis of the band edges (methods run: r²SCAN+rVV10) used 37 vCPU-minutes.", "A calculation may also rest on runs that weren't added for it."]}}